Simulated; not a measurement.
{"series": "Pairs of S on a site of Si with a defect on a site of Si in silicon, at the charge +2", "what_changes": "the partner", "about": "These values are gathered from the members' own records, and the series may have further members that aren't given here. A pair of members is compared in the methods that have both. The methods disagree on it if two put it in opposite orders, each by more than any stated margin, and it's otherwise too close to tell if one is within that margin. Signs are counted likewise. A percentage is null where the mean size is within the margin. Agreement between methods doesn't show that they're right.", "quantities": [{"quantity": "the relaxation volume with the Fermi level tied to the conduction band's edge, in Å³", "methods_and_checks": ["Plane-wave PAW DFT, from supercells' stresses, with each method on its own lattice. Against measurements, and as a share of their mean size, HSE06 missed the volumes of 12 dopants in Si, Ge, GaAs and diamond by 20% on average, the pressure shifts of 16 levels in Si, Ge, GaAs and InP by 19%, and the traceless dipoles of 6 defects in Si and diamond by 26%, with every clear sign right. Most of those levels' shifts are largely the band's own. No other host was checked, and so no oxide or nitride."], "members": [{"member": "Pt on a site of Si", "HSE06": -9.4, "DD-r²SCAN": -8.9, "r²SCAN": -8.8}, {"member": "S on a site of Si", "HSE06": -4.6, "DD-r²SCAN": -4.3, "r²SCAN": -4.3}, {"member": "Se on a site of Si", "HSE06": 0.5, "DD-r²SCAN": 0.8, "r²SCAN": 0.9}, {"member": "Sn on a site of Si", "HSE06": 5.6, "DD-r²SCAN": 6.0, "r²SCAN": 6.1}, {"member": "Te on a site of Si", "HSE06": 7.5, "DD-r²SCAN": 8.0, "r²SCAN": 8.1}], "agreement": {"margin": 0.7, "all methods": {"on_each_member's_sign": {"agree": 4, "disagree": 0, "too_close_to_tell": 1}, "on_each_pair's_order": {"agree": 10, "disagree": 0}}, "DD-r²SCAN against HSE06": {"on_each_member's_sign": {"agree": 4, "disagree": 0, "too_close_to_tell": 1}, "on_each_pair's_order": {"agree": 10, "disagree": 0}, "mean_difference": 0.4, "mean_absolute_difference_as_percent_of_the_mean_size": 7.2, "mean_absolute_difference_in_changes_between_members_as_percent_of_their_mean_size": 1.4}, "r²SCAN against HSE06": {"on_each_member's_sign": {"agree": 4, "disagree": 0, "too_close_to_tell": 1}, "on_each_pair's_order": {"agree": 10, "disagree": 0}, "mean_difference": 0.48, "mean_absolute_difference_as_percent_of_the_mean_size": 8.7, "mean_absolute_difference_in_changes_between_members_as_percent_of_their_mean_size": 1.8}}}]}